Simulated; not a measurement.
{"material": "amorphous As₅₁Se₄₉", "family": "chalcogenide glasses", "design": {"Ge": 0, "As": 51, "Sb": 0, "Si": 0, "Ga": 0, "chalcogens": {"Se": 100}}, "nominal_atomic_percent": {"As": 51, "Se": 49.0}, "method": "One small cell of this glass, which a learned potential quenched from the melt. r²SCAN-D3 in the DFT code relaxed the atoms without spin, in a cell whose volume the potential had set, and HSE06 was run on the result. A gap lies between a cell's highest filled and lowest empty levels at Γ. The gap without tail states leaves about four orbitals per hundred atoms out of each band. The formation energy is from the elements' crystals, with no correction. The quench is many orders of magnitude faster than any real melt's, and the glass has no hydrogen or pores, so a deposited film may be denser or lighter. This composition may crystallise or unmix when it is really melted. In tests r²SCAN-D3 lowered the potential's resting cells by 20 to 75 meV/atom, so the potential's structures are approximate.", "check_against_measurements": "None of these values has been checked against measurements.", "atoms_in_the_cell": {"As": 42, "Se": 40}, "shows_crystalline_order": false, "formation_energy_ev_per_atom": -0.016, "r2scan_gap_ev": 1.09, "r2scan_gap_without_tail_states_ev": 1.65, "hse06_gap_ev": 1.515, "hse06_gap_without_tail_states_ev": 2.112, "relaxation": {"converged": true, "steps": 27, "energy_change_ev": -3.868, "largest_force_left_ev_per_angstrom": 0.026}, "structure_from_the_learned_potential": {"cubic_cell_side_angstrom": 13.466, "positions_angstrom": {"As": [[4.254, 4.701, 8.879], [7.561, 2.744, 0.211], [1.124, 12.092, 5.046], [2.923, 0.186, 5.873], [12.887, 10.311, 9.874], [2.939, 10.924, 11.006], [6.265, 13.109, 1.839], [12.553, 2.449, 13.046], [4.458, 10.403, 4.263], [8.532, 5.832, 1.846], [9.895, 8.263, 10.651], [4.032, 7.321, 13.118], [2.941, 7.314, 3.348], [2.127, 5.732, 0.067], [1.983, 4.13, 9.795], [9.17, 4.088, 4.572], [9.093, 0.55, 6.663], [7.222, 3.864, 6.134], [13.327, 7.603, 7.294], [9.876, 12.99, 3.588], [3.967, 2.726, 12.856], [5.33, 6.853, 5.763], [12.113, 9.709, 4.737], [2.835, 4.107, 5.478], [1.066, 8.65, 2.307], [1.159, 2.5, 8.086], [0.389, 1.299, 3.16], [9.169, 11.246, 8.965], [6.03, 5.422, 2.026], [10.392, 6.396, 9.02], [8.727, 6.669, 12.148], [13.214, 0.341, 10.359], [11.006, 5.654, 12.419], [8.865, 2.999, 7.787], [7.954, 12.613, 10.663], [8.546, 10.973, 4.165], [7.53, 12.122, 7.319], [7.1, 10.769, 2.079], [3.529, 6.704, 7.559], [2.532, 8.517, 10.415], [11.199, 12.915, 11.594], [5.178, 12.755, 13.034]], "Se": [[6.156, 2.988, 2.135], [2.68, 1.934, 4.112], [0.607, 4.104, 6.379], [8.016, 9.188, 9.449], [6.386, 13.393, 9.01], [6.094, 2.163, 11.845], [0.879, 2.601, 1.191], [10.863, 3.886, 0.598], [12.777, 6.507, 9.332], [2.636, 2.136, 10.919], [0.477, 7.448, 0.297], [8.673, 7.975, 0.709], [7.153, 6.054, 7.155], [5.702, 5.596, 13.103], [3.353, 0.598, 0.37], [2.352, 10.026, 5.362], [5.873, 9.207, 5.891], [12.437, 2.278, 9.108], [12.749, 12.323, 8.547], [4.56, 8.16, 9.192], [1.272, 12.558, 2.704], [11.733, 0.317, 0.312], [4.6, 8.187, 1.85], [9.566, 0.973, 10.695], [12.988, 7.63, 3.827], [11.066, 12.922, 5.692], [11.316, 8.841, 6.886], [10.65, 3.913, 6.483], [3.945, 10.681, 13.199], [4.203, 3.012, 7.173], [1.266, 9.469, 8.476], [10.201, 9.505, 3.288], [0.668, 11.113, 11.797], [2.596, 5.16, 2.362], [8.732, 11.165, 0.443], [9.001, 6.447, 4.11], [4.935, 12.677, 5.006], [10.162, 4.46, 10.505], [8.15, 0.974, 4.501], [8.278, 0.353, 0.733]]}}, "structure_relaxed_by_dft": {"cubic_cell_side_angstrom": 13.466, "positions_angstrom": {"As": [[4.391, 4.802, 8.841], [7.574, 3.043, 0.354], [1.278, 11.736, 5.218], [2.809, 0.034, 6.219], [13.049, 10.434, 9.58], [3.002, 11.017, 10.942], [6.365, 12.962, 1.518], [12.993, 2.318, 0.083], [4.974, 10.683, 4.654], [8.703, 5.881, 1.689], [10.097, 8.23, 10.476], [3.316, 7.307, 13.299], [2.465, 6.945, 3.564], [1.776, 5.397, 0.359], [2.174, 4.467, 9.94], [9.088, 4.111, 4.319], [9.168, 0.657, 6.828], [6.985, 3.81, 5.615], [13.18, 7.66, 6.391], [9.943, 13.096, 3.353], [3.965, 3.006, 13.092], [5.271, 6.931, 5.742], [12.057, 10.321, 4.593], [3.279, 3.66, 5.57], [0.168, 7.678, 3.029], [1.394, 2.673, 8.391], [0.469, 1.204, 4.014], [9.129, 11.336, 9.455], [6.19, 6.004, 1.847], [10.312, 6.58, 8.569], [9.121, 6.523, 11.997], [13.387, 0.466, 10.284], [11.325, 5.344, 11.761], [8.334, 2.883, 7.529], [7.897, 12.572, 11.196], [8.659, 10.975, 3.378], [7.614, 12.368, 7.728], [7.551, 10.801, 1.125], [3.476, 6.719, 7.555], [2.452, 8.672, 10.332], [11.405, 13.033, 11.537], [5.057, 13.057, 12.844]], "Se": [[6.076, 3.581, 2.15], [3.087, 1.51, 4.255], [1.032, 3.957, 6.38], [8.096, 9.147, 9.517], [6.36, 0.202, 9.239], [6.056, 2.554, 12.009], [12.945, 2.728, 2.542], [10.896, 3.49, 13.226], [12.739, 6.426, 8.383], [2.721, 2.441, 11.116], [13.275, 6.667, 0.891], [9.306, 7.886, 0.523], [7.048, 5.856, 6.927], [5.501, 6.337, 13.029], [3.316, 0.86, 0.549], [2.717, 9.861, 4.99], [6.185, 9.143, 6.112], [12.607, 2.5, 9.245], [12.792, 12.55, 8.417], [4.527, 7.964, 9.324], [0.949, 12.594, 2.951], [11.913, 0.213, 0.329], [3.426, 8.422, 1.923], [9.544, 0.881, 10.816], [12.498, 6.185, 4.538], [11.163, 12.42, 5.361], [11.326, 9.194, 6.612], [10.302, 3.832, 6.405], [4.111, 10.84, 13.084], [4.425, 2.753, 7.474], [1.566, 9.811, 8.376], [10.618, 9.704, 2.8], [0.675, 11.027, 11.702], [2.589, 4.844, 2.512], [9.296, 11.172, 12.99], [8.739, 6.501, 3.994], [4.865, 12.369, 6.412], [10.043, 4.572, 9.836], [8.228, 0.802, 4.618], [8.278, 0.809, 0.893]]}}, "run_times": ["a learned potential's quench at 0.5 K/ps in LAMMPS, 4 melts to a run, 4 runs (400 atoms): 5,828 to 5,893 s each on 4 vCPUs (AMD EPYC).", "a learned potential's quench of 6 small cells in LAMMPS (79 atoms): 249 s on 4 vCPUs (Intel Xeon).", "r²SCAN-D3 relaxation, 6 runs (79 to 82 atoms): 217 to 417 s each on 16 vCPUs (AMD EPYC, Intel Xeon).", "r²SCAN-D3 single point, 6 runs (79 to 82 atoms): 10 to 22 s each on 16 vCPUs (AMD EPYC, Intel Xeon).", "HSE06 single point, 6 runs (79 to 82 atoms): 28 to 63 s each on 16 vCPUs (AMD EPYC, Intel Xeon)."]}